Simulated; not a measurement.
{"property": "local vibrational modes of a defect", "host": "hafnon, HfSiO₄", "formula": "HfSiO4", "defect": "F on a site of O paired with Ti on a site of Hf", "symbol": "F_O–Ti_Hf", "charge": "-1", "space_group_of_the_host": "I4_1/amd", "series": ["Local modes of F on a site of O paired with another defect, in hafnon, HfSiO₄", "Local modes of F_O–Ti_Hf in hafnon, HfSiO₄, by charge", "Local modes of F_O–Ti_Hf(-1) across hosts"], "method": "Every value is calculated by DFT, and not measured, in the plane-wave PAW program VASP 6.6.1, and is in the meta-GGA r²SCAN unless it's under another method's name. The cell has 96 sites, on the lattice of r²SCAN in our DFT code, with one mean-value k-point, a cutoff of 500 eV and the PAW files F_GW_new, Hf_sv_GW, O_GW_new, Si and Ti_sv_GW. Its charge has a uniform background, and its forces no correction for that. Each run began with a rough one in PBEsol, from neutral atoms, whose mismatch in charge can set off a BRMIX warning there. The form and spin that it starts from were the lowest at this charge in HSE06, in a search of many sites, shapes and spins in our DFT code, on an earlier build, in which this charge is stable for some Fermi levels. That leaves out states whose carrier spreads into the host's bands. Such a search misses a lower form in about 4% of cases. r²SCAN relaxed that start, and moved the light atom (F#1) by ±0.02 Å along three axes. The other force constants began as the perfect supercell's in r²SCAN, with guessed springs for new bonds. Those that a local mode needs were then calculated, by further moves along it, until at least 95% of it lay along calculated moves. That analysis is by our own code. To compare methods, the screened hybrid HSE06 and the GGAs PBEsol and RPBE were each set to relax the defect in that cell, and to move it there along the highest of those modes, up to three (only the highest of a degenerate set), allowing for a small change in their shape. All keep that one lattice. Each method's own would change its values. There is no dispersion term, spin–orbit coupling, temperature or zero-point expansion of the lattice.", "lab_check": "For modes of heavier atoms, r²SCAN passed a check against 45 measured lines in semiconductors, with none in an oxide. It found no mode for one. Its harmonic values of the rest were 2.0% off on average and 9% at worst, and its changes between defects in one host were 8% off, with the right sign in 269 of the 270 that were over 3%. HSE06 was about 2% off, and PBEsol and RPBE 3 to 4% too low. Over both H and heavier atoms, 45 isotope shifts were 4.6% off. Most of the measured lines were read in abstracts, reviews and tables, and no mode in a gap of the host's bands was among them.", "known_error": "In 95 defects in oxides, nitrides and other crystals with wide gaps, a cell of about twice this size changed local modes by 0.5% on average and 2.6% at most, but for one that relaxed otherwise. A 2×2×2 k-mesh changed those of about 120 defects by 0.2% on average and 3% at most. Harder PAW files at 950 eV changed 115 defects' modes by 0.5% on average and 7% at most. Moving every atom changed three defects' by at most 0.2%. A mode near a band's edge can count as local in one cell and not in another, and one can be missed if it's weakly localised, above all in a gap, or if it lies mostly on a displaced neighbour. Under 1,000 cm⁻¹ HSE06's values, which come from its forces, are now and then rough. ", "definitions": "A local mode here lies outside the perfect crystal's phonon bands (over 1% above their top, or in a gap and 2.5% clear of them), and has at least 30% of its kinetic energy on the light atoms and their neighbours. The defect's other atoms may have modes of their own, which are given apart, and only where they were calculated and lie over 2% above the bands. The point group is that of the atoms within about 3 Å of the defect, to 0.05 Å. Modes that it makes degenerate are given as one, at their mean, since the cell's shape and its k-points can split them, and can lower the point group too. Wavenumbers are harmonic unless they're called anharmonic, and are for each element's commonest isotope. Whether a mode shows in infrared absorption or Raman scattering isn't calculated. A light atom's force constants and own wavenumbers are with every other atom held, along its three principal axes, and aren't lines of a spectrum. Its quartiles are those of the wavenumbers among which its kinetic energy along that axis is shared once all atoms move. Inside the host's bands these are rough, since they rest mostly on the perfect crystal's force constants, and are no sharp lines. A small v is a vacancy.", "structure_in_r²SCAN": {"shape": "One Ti lies on an 8-fold site of Hf, with 7 O at 2.09 to 2.35 Å. One F lies 0.32 Å from a 3-fold site of O, with 1 Si at 1.64 Å and 1 Hf at 2.22 Å. Those two atoms are 2.75 Å apart.", "point_group": "Cs", "atoms_Å": {"F#1": "0.000 0.000 0.000", "Si#2": "1.414 -0.001 0.836", "Hf#3": "-2.094 -0.001 -0.752", "Ti#4": "1.392 -0.001 -2.370"}, "largest_force_left_eV/Å": 0.004}, "electrons_in_r²SCAN": {"net_spin_μB": 2, "moments_in_the_atoms'_spheres_μB": {"Ti#4": 1.5}, "least_gap_within_one_spin_at_the_k_point_eV": 0.39, "energies_of_other_net_spins_above_it_unrelaxed_eV": {"0 μB, with every electron paired (opposed spins weren't tried, and may lie lower)": 1.32, "4 μB": 5.87}}, "top_of_the_host's_phonon_bands_in_r²SCAN": "1117 cm⁻¹, from the force constants of a perfect cell of 180 sites. Those lack the long-range field of the longest longitudinal optical waves, which may lie higher, or in a gap. Without that field a gap among the optical bands can also close, and a mode in it then isn't listed.", "local_modes": [{"r²SCAN_wavenumber_cm⁻¹": 757, "degeneracy": 1, "lies": "in the gap between the host's phonon bands, from 681 to 877 cm⁻¹", "motion": "It mainly stretches Si#2–F#1.", "shares_of_its_kinetic_energy": {"F#1": 0.54, "Si#2": 0.38}, "moves_for_a_longest_of_1": {"F#1": "-0.89 0.00 -0.46", "Si#2": "0.58 0.00 0.37"}, "changes_of_bonds_with_those_moves": {"F#1–Si#2": 1.68, "F#1–Hf#3": -0.99}, "direction_of_F#1's_move": "63° from the c axis", "isotopes_in_r²SCAN": [{"change": "³⁰Si in place of ²⁸Si at Si#2", "wavenumber_cm⁻¹": 747, "shift_cm⁻¹": -9.5}], "by_method_cm⁻¹": {"r²SCAN": 757, "HSE06": 760, "PBEsol": 736, "RPBE": 745}, "methods'_range_as_%_of_their_mean": 3.2}], "light_atoms_in_r²SCAN": [{"atom": "F#1", "neighbours_Å": {"Si#2": 1.642, "Hf#3": 2.225}, "angle_between_them_°": 169, "principal_axes": [{"axis": "-0.89 0.00 -0.45", "force_constant_eV/Å²": 27.5, "own_wavenumber_cm⁻¹": 627, "quartiles_cm⁻¹": [360, 760, 760]}, {"axis": "0.45 -0.01 -0.89", "force_constant_eV/Å²": 5.74, "own_wavenumber_cm⁻¹": 287, "quartiles_cm⁻¹": [220, 250, 300]}, {"axis": "0.00 1.00 -0.01", "force_constant_eV/Å²": 3.05, "own_wavenumber_cm⁻¹": 209, "quartiles_cm⁻¹": [130, 150, 210]}]}], "bonds_by_method_Å": {"F#1–Si#2": {"r²SCAN": 1.642, "HSE06": 1.639, "PBEsol": 1.651, "RPBE": 1.651}}, "host_crystal": {"primitive_cell_Å": ["3.2906 3.2906 2.9854", "-3.2906 -3.2906 2.9854", "3.2906 -3.2906 -2.9854"], "supercell_matrices": {"96 sites": [[-2, 0, 0], [0, 0, -2], [-2, -2, -2]]}}, "run_times": ["r²SCAN relaxation, force constants and local modes, in VASP, in the small cell (96 atoms): 4,435 s on 16 vCPUs (Intel Xeon).", "HSE06 relaxation and displacements, in VASP, in the small cell (96 atoms): 10,992 s on 32 vCPUs (Intel Xeon).", "PBEsol relaxation and displacements, in VASP, in the small cell (96 atoms): 1,475 s on 16 vCPUs (Intel Xeon).", "RPBE relaxation and displacements, in VASP, in the small cell (96 atoms): 1,401 s on 16 vCPUs (Intel Xeon).", "r²SCAN single point at another spin, in VASP, in the small cell, begun again by direct minimisation as density mixing had failed, 2 runs (96 atoms): 1,119 to 2,186 s each on 16 vCPUs (AMD EPYC)."]}